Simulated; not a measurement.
{"formula": "Pb2CmSbO6", "space_group": "C2/c", "property": "Bader charges", "method": {"name": "r²SCAN, with Bader's analysis of the density", "program": "our DFT code", "known_error": "In our tests on over 100 crystals, our DFT code's and VASP's mean charges of an element differed by 0.01 e in the median, and by about 0.3 e at most, in perchlorates, where our DFT code's match a calculation with all the electrons."}, "notes": ["A Bader charge is not an oxidation state: in a salt it's usually smaller, and in an alloy it also counts how the atoms share the space.", "Our own script averages the atoms' charges, and gives any maximum of the density on a bond between two like atoms of a non-metal or metalloid to those atoms.", "The values leave out spin–orbit coupling.", "The remaining notes are on the crystal's structure and ground state.", "Nearly all the compounds of Cm from which the hull is built are copies of like elements' compounds, so a missing competing phase is likelier than usual.", "The gap in r²SCAN is typically 20 to 30% too narrow, by our tests.", "With spin–orbit coupling a gap in r²SCAN is usually too narrow, so it needn't be nearer the real one than the gap without.", "r²SCAN can choose the wrong magnetic order, or give one to a crystal that really has none."], "values": {"mean_charges_e": {"Pb": 1.36, "Cm": 2.13, "Sb": 3.04, "O": -1.31}, "mean_basin_volumes_Å3": {"Pb": 21.6, "Cm": 17.0, "Sb": 9.0, "O": 13.5}}, "structure": {"cell": {"a": 10.393, "b": 5.872, "c": 10.356, "beta": 107.94}, "sites": [["Pb", "8f", 0.1333, 0.2157, 0.6242], ["Cm", "4e", 0, 0.2537, 0.25], ["Sb", "4c", 0.25, 0.25, 0], ["O", "8f", 0.0988, 0.1933, 0.0784], ["O", "8f", 0.1543, 0.0478, 0.8448], ["O", "8f", 0.1643, 0.4751, 0.3945]], "relaxed_in": "r²SCAN", "starting_structure": "a guess, made by putting other elements into another crystal's structure, with its cell estimated from like compounds, by learned potentials and a fit to DFT's volumes"}, "ground_state": {"method": "r²SCAN", "program": "our DFT code", "energy_above_hull_meV_per_atom": 26, "magnetic_order": "antiferromagnetic"}, "run_times": {"this_property": ["Our DFT code, r²SCAN single point with Bader charges (20 atoms, 147 k-points, spin-polarised): 89 s on 16 vCPUs (Intel Xeon)."]}}